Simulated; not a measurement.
{"formula": "LaNiCu4", "space_group": "P-6m2", "property": "orbital make-up of the electronic states", "method": {"name": "r²SCAN, with Löwdin's projections of the states", "program": "our DFT code", "known_error": "In our tests on 61 crystals, our DFT code and VASP agreed within 0.05 eV on a centre and 1 point on a share nine times in ten, but another choice of orbitals often changes a share by 10 to 60% of itself, and typically moves a centre by 0.1 eV, or by 0.3 for an early metal's d and 0.7 for a metal's p."}, "notes": ["Our DFT code projects the states on free atoms' orbitals, made orthogonal by Löwdin's method, and our own script averages over energy, so counts and shares are approximate.", "A shell's centre is the mean energy of the middle 80% of its filled states, over all its element's atoms, and its marks are the means around their 10% and 90% points. Its count includes its share of the bonds, so a formally empty shell has one too.", "Energies are from the Fermi level, and states are counted down to −12 eV, or −17 for La 5d. A shell may have gaps between its marks, so its centre is a mean and needn't be a level. Weight in a distant band can pull a mark far out, and the centre too.", "Densities of states are of both spins, and are converged to about 5%, except beside narrow peaks and in dips. Those at the Fermi level are averaged over about 0.1 eV, so beside a steep edge they take in its tail.", "The d shell of La is wide enough to take in part of the neighbours' states, so its weight in the filled states and at the Fermi level can be too high.", "The f shell of La is empty in the free atom, so its count is mixed in from other states, and its weight in the filled states and at the Fermi level depends much on the projection."], "caution": "Some of these results are doubtful; see the notes after them.", "values": {"filled_shells": {"La 5d": {"electrons_per_atom": 2.5, "centre_eV": -2.92, "lower_mark_eV": -5.6, "upper_mark_eV": -0.4}, "La 4f": {"electrons_per_atom": 0.2, "centre_eV": -2.35, "lower_mark_eV": -4.3, "upper_mark_eV": -0.5}, "Ni 3d": {"electrons_per_atom": 8.9, "centre_eV": -1.68, "lower_mark_eV": -3.5, "upper_mark_eV": -1.0}, "Cu 3d": {"electrons_per_atom": 9.7, "centre_eV": -3.28, "lower_mark_eV": -4.3, "upper_mark_eV": -2.1}}, "states_at_the_fermi_level_per_eV_per_atom": 0.47, "mean_states_per_eV_per_atom_in_ranges_from_the_fermi_level": {"−1.5 to 0 eV": 0.85, "−0.3 to 0 eV": 0.47, "0 to 0.3 eV": 0.48, "0 to 1.5 eV": 0.56}, "shares_at_the_fermi_level_percent": {"La 5d": 26, "Cu 3d": 17, "Ni 3d": 16, "La 4f": 2, "the rest": 40}, "states_at_the_fermi_level_per_eV_per_atom_of_its_element": {"La 5d": 0.73, "La 4f": 0.054, "Ni 3d": 0.44, "Cu 3d": 0.12}}, "structure": {"cell": {"a": 5.079, "c": 4.053}, "sites": [["La", "1a", 0, 0, 0], ["Ni", "1c", "1/3", "2/3", 0], ["Cu", "1e", "2/3", "1/3", 0], ["Cu", "3k", 0.4988, 0.5012, 0.5]], "relaxed_in": "r²SCAN", "starting_structure": "a guess, made by putting other elements into another crystal's structure, and relaxing or resizing it with learned potentials"}, "ground_state": {"method": "r²SCAN", "program": "our DFT code", "energy_above_hull_meV_per_atom": 0, "magnetic_order": "none"}, "notes_on_the_results": {"notes": ["Within 1.5 eV of the Fermi level the density of states, per eV and atom and averaged over about 0.1 eV, is highest (1.95) at the lower end of that range. Within 1.5 eV of the Fermi level it is lowest (0.33) at −0.50 eV.", "The rest of the states lies in shells that aren't named, such as most elements' outer s, or in no orbital, as between the atoms. At the Fermi level it is so large that the named shells are a poor description. Most metals' empty p shells aren't projected on, so their neighbours' counts and shares take in part of that weight."]}, "run_times": {"this_property": ["Our DFT code, r²SCAN single point with density of states (6 atoms, 576 k-points, 3,600-point k-mesh for the density of states): 50 s on 4 vCPUs (AMD EPYC)."]}}